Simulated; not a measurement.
{"property": "how strain changes a point defect's energies", "host": "diamond", "formula": "C", "defect": "O on a site of C paired with an interstitial C", "symbol": "O_C–C_i", "method": "Plane-wave PAW DFT, in a supercell of 256 sites with one k-point away from Γ, Gaussian smearing of 0.01 eV and no symmetry, at 0 K and without vibrations, dispersion or spin–orbit coupling. Each charge starts from its own lowest site, structure and spin, which a search of many sites, rebonded shapes and random moves had found in r²SCAN and HSE06, without strain and with an older build. HSE06 relaxed the atoms to 0.005 eV/Å without strain, and to 0.01 at each strain of the series. DD-r²SCAN and r²SCAN each moved the atoms again, without strain. Each method has its own lattice and elastic constants, and its cutoff's middle is 510 eV in HSE06, 570 eV in DD-r²SCAN and 570 eV in r²SCAN. DD-r²SCAN is a dielectric-dependent global hybrid on r²SCAN, whose 17.3% of exact exchange is the inverse of r²SCAN's optical permittivity. G₀W₀ gives only the slope of the host's gap, on r²SCAN's orbitals and lattice and among 6×6×6 k-points. Each relaxed cell was searched for lower electronic states. A strained one starts from the unstrained structure and magnetic order, so another form may come lower under strain. Dipoles come from the stress less the perfect supercell's, averaged over the defect's own symmetry.", "known_error": "Against measurements, and as a share of their mean size, HSE06 missed the volumes of 12 dopants in Si, Ge, GaAs and diamond by 20% on average, the pressure shifts of 16 levels in Si, Ge, GaAs and InP by 19%, and the traceless dipoles of 6 defects in Si and diamond by 26%, with every clear sign right. Most of those levels' shifts are largely the band's own. No other host was checked, and so no oxide or nitride.", "definitions": "Strain and stress are positive in tension. The conventional cell's a lies along x and its b in the plane of x and y, and tensors are listed as xx, yy, zz, yz, xz and xy. The elastic dipole is minus the formation energy's slope in the strain, with the atoms' chemical potentials fixed. The relaxation volume is that energy's slope in the pressure, where 1 Å³ is 6.24 meV/GPa. It's the crystal's change of volume at a fixed number of sites. An atom's listed neighbours are only its nearest, and may leave out bonds that are over about a tenth longer. Under biaxial strain the crystal is a film on the named plane with a free face, and under uniaxial stress a bar along the named direction with free sides, both by linear elasticity. Slopes are for the printed orientation under each equivalent plane or direction. The series takes at each sign the one that lowers the energy most, as if the defect could turn.", "notes": [], "host_crystal": {"space_group": "Fd-3m", "a_b_c_Å": {"HSE06": [3.546, 3.546, 3.546], "DD-r²SCAN": [3.546, 3.546, 3.546], "r²SCAN": [3.56, 3.56, 3.56]}, "volume_per_atom_Å3": {"HSE06": 5.57, "DD-r²SCAN": 5.57, "r²SCAN": 5.64}, "bulk_modulus_GPa": {"HSE06": 470, "DD-r²SCAN": 471, "r²SCAN": 451}, "elastic_constants_in_HSE06_GPa": {"C11": 1138, "C12": 137, "C44": 609}, "band_gap_eV": {"HSE06": 5.33, "DD-r²SCAN": 5.62, "r²SCAN": 4.36}, "gap_under_pressure_meV_per_GPa": {"HSE06": 5.3, "DD-r²SCAN": 5.5, "r²SCAN": 5.2, "G₀W₀": 6.2}}, "states": [{"charge": 0, "net_spin_μB": 0, "structure_in_HSE06": {"point_group_within_0.04_Å": "2", "in_words": "One O lies between the sites, with 2 C at 1.26 Å. One C has 1 O at 1.26 Å and 3 C at 1.48 to 1.53 Å, and lies 0.42 Å from a site of C, which in the perfect crystal has 4 neighbours at a mean 1.53 Å. The host's other largest moves are C by 0.41 Å.", "nearest_atoms_Å": ["O -0.50 -0.34 0.18", "C 0.50 0.34 -0.18", "C -0.86 -1.02 1.18", "C 1.21 1.05 0.91", "C 1.25 -0.72 -0.92", "C -0.55 1.14 -0.97"]}, "Bader_charges_and_volumes_in_HSE06": "O -1.40 e and 6.5 Å³; C +0.61 e and 4.3 Å³", "elastic_dipole_eV": {"HSE06": [28.2, 28.3, 28.2, -20.3, -17.9, 20.3], "DD-r²SCAN": [28.6, 28.8, 28.6, -20.7, -18.3, 20.7], "r²SCAN": [28.2, 28.3, 28.2, -20.2, -17.8, 20.2]}, "relaxation_volume_Å3": {"HSE06": 9.6, "DD-r²SCAN": 9.8, "r²SCAN": 10.0}, "slopes_of_the_formation_energy": {"meV_per_%_of_biaxial_strain": {"(0 0 1), (1 0 0)": {"HSE06": -498, "DD-r²SCAN": -511, "r²SCAN": -504}, "(0 1 0)": {"HSE06": -496, "DD-r²SCAN": -509, "r²SCAN": -502}}, "meV_per_%_of_strain_under_uniaxial_stress": {"[1 1 0], [0 1 -1]": {"HSE06": -451, "DD-r²SCAN": -462, "r²SCAN": -453}, "[1 -1 0], [0 1 1]": {"HSE06": -42, "DD-r²SCAN": -44, "r²SCAN": -44}, "[1 0 -1]": {"HSE06": -426, "DD-r²SCAN": -437, "r²SCAN": -428}, "[1 0 1]": {"HSE06": -65, "DD-r²SCAN": -67, "r²SCAN": -68}}}}], "agreement_of_the_methods": "Each of the defect's volumes and slopes has 3 methods. Of the 7 that aren't close to zero, they agree on every sign, and their range is a median 3% of the largest size.", "series_in_HSE06": {"hydrostatic_pressure": {"volume_change_%": [-1.5, 0.0, 1.5], "pressure_GPa": [7.27, 0.0, -6.85], "band_gap_eV": [5.366, 5.328, 5.291], "charge_0": {"change_in_formation_energy_meV": [429, 0, -418], "mean_distance_from_O_to_its_2_nearest_C_Å": [1.259, 1.262, 1.265], "mean_distance_from_C_to_its_1_nearest_O_Å": [1.259, 1.262, 1.265]}}, "biaxial_strain_on_(0 0 1)_unless_another_is_named": {"strain_%": [-2.0, -1.0, 0.0, 1.0, 2.0], "stress_GPa": [-26.73, -12.88, 0.0, 11.97, 23.08], "volume_change_per_unit_strain": 1.76, "band_gap_eV": [5.069, 5.2, 5.328, 4.952, 4.591], "charge_0": {"plane": ["(0 1 0)", "(0 1 0)", null, "(0 0 1)", "(0 0 1)"], "change_in_formation_energy_meV": [1025, 504, 0, -490, -965], "mean_distance_from_O_to_its_2_nearest_C_Å": [1.255, 1.259, 1.262, 1.266, 1.27], "mean_distance_from_C_to_its_1_nearest_O_Å": [1.255, 1.259, 1.262, 1.267, 1.271]}}, "uniaxial_stress_along_[1 1 0]_unless_another_is_named": {"strain_%": [-1.0, 0.0, 1.0], "stress_GPa": [-12.67, 0.0, 11.93], "volume_change_per_unit_strain": 0.87, "band_gap_eV": [5.247, 5.328, 5.13], "charge_0": {"direction": ["[1 -1 0]", null, "[1 1 0]"], "change_in_formation_energy_meV": [39, 0, -445], "mean_distance_from_O_to_its_2_nearest_C_Å": [1.262, 1.262, 1.265], "mean_distance_from_C_to_its_1_nearest_O_Å": [1.263, 1.262, 1.268]}}}, "run_times": ["HSE06 relaxation and search for lower states of the perfect supercell, in the DFT code (256 atoms): 982 s on 8 vCPUs (AMD EPYC).", "HSE06 relaxation and search for lower states, in the DFT code (257 atoms): 31 s on one H200.", "HSE06 relaxations and searches for lower states under strain of the perfect supercell, in the DFT code, 4 runs (256 atoms): 34 to 77 s each on one H200.", "HSE06 relaxations and searches for lower states under strain of the perfect supercell, in the DFT code (256 atoms): 67 s on one H100.", "HSE06 relaxations and searches for lower states under strain, in the DFT code (257 atoms): 138 s on one H200.", "DD-r²SCAN relaxation and search for lower states of the perfect supercell, in the DFT code (256 atoms): 31 s on one H200.", "DD-r²SCAN relaxation and search for lower states, in the DFT code (257 atoms): 36 s on one H200.", "r²SCAN relaxation and search for lower states of the perfect supercell, in the DFT code (256 atoms): 198 s on 8 vCPUs (AMD EPYC).", "r²SCAN relaxation and search for lower states, in the DFT code (257 atoms): 185 s on 8 vCPUs (Intel Xeon)."]}